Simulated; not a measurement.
{"property": "how strain changes a point defect's energies", "host": "4H-SiC", "formula": "SiC", "defect": "F on a site of C paired with Mg on a site of Si", "symbol": "F_C–Mg_Si", "method": "Plane-wave PAW DFT, in a supercell of 160 sites with one k-point away from Γ, Gaussian smearing of 0.01 eV and no symmetry, at 0 K and without vibrations, dispersion or spin–orbit coupling. Each charge starts from its own lowest site, structure and spin, which a search of many sites, rebonded shapes and random moves had found in r²SCAN and HSE06, without strain and with an older build. HSE06 relaxed the atoms to 0.005 eV/Å without strain, and to 0.01 at each strain of the series. DD-r²SCAN and r²SCAN each moved the atoms again, without strain. Each method has its own lattice and elastic constants, and its cutoff's middle is 510 eV in HSE06, 570 eV in DD-r²SCAN and 570 eV in r²SCAN. DD-r²SCAN is a dielectric-dependent global hybrid on r²SCAN, whose 15.1% of exact exchange is the inverse of r²SCAN's optical permittivity. G₀W₀ gives only the slope of the host's gap, on r²SCAN's orbitals and lattice and among 6×6×2 k-points. Each relaxed cell was searched for lower electronic states. A strained one starts from the unstrained structure and magnetic order, so another form may come lower under strain. Dipoles come from the stress less the perfect supercell's, averaged over the defect's own symmetry. Charged formation energies have Kumagai and Oba's correction, with r²SCAN's static permittivity and its slope in the strain. Their dipoles take the band edge's own slope, in place of the program's estimated offset.", "known_error": "Against measurements, and as a share of their mean size, HSE06 missed the volumes of 12 dopants in Si, Ge, GaAs and diamond by 20% on average, the pressure shifts of 16 levels in Si, Ge, GaAs and InP by 19%, and the traceless dipoles of 6 defects in Si and diamond by 26%, with every clear sign right. Most of those levels' shifts are largely the band's own. No other host was checked, and so no oxide or nitride.", "definitions": "Strain and stress are positive in tension. The conventional cell's a lies along x and its b in the plane of x and y, and tensors are listed as xx, yy, zz, yz, xz and xy. The elastic dipole is minus the formation energy's slope in the strain, with the atoms' chemical potentials fixed. The relaxation volume is that energy's slope in the pressure, where 1 Å³ is 6.24 meV/GPa. It's the crystal's change of volume at a fixed number of sites. An atom's listed neighbours are only its nearest, and may leave out bonds that are over about a tenth longer. A charged defect's values depend on where its electrons go, and have the Fermi level tied to the valence band's top unless they name the conduction band. Where a strain splits either edge, dipoles and slopes take its mean, while the series takes the highest valence state and the lowest conduction one. Under biaxial strain the crystal is a film on the named plane with a free face, and under uniaxial stress a bar along the named direction with free sides, both by linear elasticity. Slopes are for the printed orientation under each equivalent plane or direction. The series takes at each sign the one that lowers the energy most, as if the defect could turn. Each charge is oriented and turned by itself, so the difference of two charges' printed slopes needn't be a level's. The values hold only for the printed form and its copies under the host's symmetry. Any form on an unlike site or along an unlike bond (basal instead of along c, or the reverse) wasn't strained, though it can lie close in energy and have slopes of the other sign.", "notes": ["In HSE06 a first series tipped the charge +1 into a form that is 0.01 eV lower even without strain, and all its values are for that form."], "host_crystal": {"space_group": "P6_3mc", "a_b_c_Å": {"HSE06": [3.073, 3.073, 10.056], "DD-r²SCAN": [3.069, 3.069, 10.048], "r²SCAN": [3.078, 3.078, 10.077]}, "volume_per_atom_Å3": {"HSE06": 10.28, "DD-r²SCAN": 10.25, "r²SCAN": 10.33}, "bulk_modulus_GPa": {"HSE06": 232, "DD-r²SCAN": 235, "r²SCAN": 227}, "elastic_constants_in_HSE06_GPa": {"C11": 528, "C12": 115, "C13": 57, "C33": 577, "C44": 171, "C66": 207}, "band_gap_eV": {"HSE06": 3.15, "DD-r²SCAN": 3.51, "r²SCAN": 2.61}, "gap_under_pressure_meV_per_GPa": {"HSE06": 2.3, "DD-r²SCAN": 3.0, "r²SCAN": 2.3, "G₀W₀": 4.4}, "dipole_to_add_per_unit_charge_for_the_conduction_band_in_HSE06_eV": [-2.6, -2.6, 6.8, 0.0, 0.0, 0.0]}, "states": [{"charge": 1, "net_spin_μB": 0, "structure_in_HSE06": {"point_group_within_0.1_Å": "1", "in_words": "One F has 1 Si at 1.86 Å and 1 Mg at 2.08 Å, and lies 0.25 Å from a site of C, which in the perfect crystal has 4 neighbours at a mean 1.88 Å. One Mg has 3 C at 2.05 to 2.06 Å and 1 F at 2.08 Å, and lies on a site of Si, which in the perfect crystal has 4 neighbours at a mean 1.88 Å. The host's other largest moves are Si by 0.36 Å and Si by 0.35 Å.", "nearest_atoms_Å": ["F -0.09 -1.00 -0.29", "Mg 0.09 1.00 0.29", "Si -1.62 -1.81 0.37", "C -1.61 1.91 -0.40", "C 1.79 1.90 -0.40", "C 0.09 0.92 2.35", "Si 1.92 -1.87 0.43", "Si 0.08 -0.82 -2.58"]}, "Bader_charges_and_volumes_in_HSE06": "F -0.95 e and 11.9 Å³; Mg +1.65 e and 5.1 Å³; the perfect host's C -2.86 e and 16.3 Å³; the perfect host's Si +2.86 e and 4.3 Å³", "elastic_dipole_eV": {"HSE06": [16.6, 11.8, 10.9, -1.4, 0.9, -0.3], "DD-r²SCAN": [16.8, 11.5, 11.0, -1.6, 0.9, -0.3], "r²SCAN": [16.9, 11.5, 10.9, -1.6, 0.9, -0.3]}, "relaxation_volume_Å3": {"HSE06": 9.0, "DD-r²SCAN": 8.9, "r²SCAN": 9.2}, "relaxation_volume_with_the_Fermi_level_at_the_conduction_band_Å3": {"HSE06": 9.4, "DD-r²SCAN": 9.4, "r²SCAN": 9.6}, "slopes_of_the_formation_energy": {"meV_per_%_of_biaxial_strain": {"(0 0 1)": {"HSE06": -263, "DD-r²SCAN": -263, "r²SCAN": -264}}, "meV_per_%_of_strain_under_uniaxial_stress": {"[1 0 0]": {"HSE06": -133, "DD-r²SCAN": -137, "r²SCAN": -138}, "[1 1 0]": {"HSE06": -87, "DD-r²SCAN": -86, "r²SCAN": -86}, "[0 1 0]": {"HSE06": -92, "DD-r²SCAN": -93, "r²SCAN": -93}}}}, {"charge": -1, "net_spin_μB": 0, "structure_in_HSE06": {"point_group_within_0.1_Å": "m", "in_words": "One Mg has 1 F at 1.92 Å and 3 C at 2.06 Å, and lies on a site of Si, which in the perfect crystal has 4 neighbours at a mean 1.89 Å. One F has 1 Si at 1.64 Å and 1 Mg at 1.92 Å, and lies 0.83 Å from a site of C, which in the perfect crystal has 4 neighbours at a mean 1.88 Å. The host's other largest moves are Si by 0.41 Å.", "nearest_atoms_Å": ["Mg -0.59 0.34 0.67", "F 0.59 -0.34 -0.67", "Si 0.92 -0.52 -2.27", "C -2.23 -0.65 -0.06", "C -0.51 0.30 2.73", "C -0.54 2.26 -0.06"]}, "Bader_charges_and_volumes_in_HSE06": "Mg +1.65 e and 4.9 Å³; F -0.98 e and 10.2 Å³", "elastic_dipole_eV": {"HSE06": [9.4, 3.4, 31.7, -3.5, 6.0, -5.3], "DD-r²SCAN": [9.6, 3.4, 32.3, -3.6, 6.3, -5.4], "r²SCAN": [9.2, 3.5, 31.7, -3.5, 6.1, -4.9]}, "relaxation_volume_Å3": {"HSE06": 10.3, "DD-r²SCAN": 10.4, "r²SCAN": 10.5}, "relaxation_volume_with_the_Fermi_level_at_the_conduction_band_Å3": {"HSE06": 9.9, "DD-r²SCAN": 9.9, "r²SCAN": 10.2}, "slopes_of_the_formation_energy": {"meV_per_%_of_biaxial_strain": {"(0 0 1)": {"HSE06": -65, "DD-r²SCAN": -71, "r²SCAN": -71}}, "meV_per_%_of_strain_under_uniaxial_stress": {"[1 0 0], [0 1 0]": {"HSE06": -62, "DD-r²SCAN": -66, "r²SCAN": -63}, "[1 1 0]": {"HSE06": 48, "DD-r²SCAN": 46, "r²SCAN": 39}}}}], "levels": [{"transition": "(+1/-1)", "notes": ["These charges' lowest forms are different centres, on unlike sites, along unlike axes or with their parts exchanged. So this level and its shifts hold only if the defect can move from one to the other."], "above_the_valence_band_eV": {"HSE06": 1.9, "DD-r²SCAN": 2.03, "r²SCAN": 1.49}, "growth_of_its_distance_from_the_valence_band_meV_per_GPa": {"HSE06": 4, "DD-r²SCAN": 4, "r²SCAN": 4}, "growth_of_its_distance_from_the_conduction_band_meV_per_GPa": {"HSE06": -2, "DD-r²SCAN": -2, "r²SCAN": -2}}], "agreement_of_the_methods": "Each of the defect's volumes and slopes has 3 methods. Of the 12 that aren't close to zero, they agree on every sign, and their range is a median 3% of the largest size. They agree on the order of the charges' volumes.", "series_in_HSE06": {"hydrostatic_pressure": {"volume_change_%": [-1.5, 0.0, 1.5], "pressure_GPa": [3.6, 0.0, -3.38], "band_gap_eV": [3.153, 3.146, 3.138], "charge_+1": {"change_in_formation_energy_meV": [196, 0, -200], "the_same_at_the_conduction_band_meV": [203, 0, -208], "mean_distance_from_F_to_its_1_nearest_Si_Å": [1.882, 1.859, 1.84], "mean_distance_from_Mg_to_its_3_nearest_C_Å": [2.041, 2.053, 2.064]}, "charge_-1": {"change_in_formation_energy_meV": [222, 0, -225], "mean_distance_from_Mg_to_its_1_nearest_F_Å": [1.907, 1.917, 1.928], "mean_distance_from_F_to_its_1_nearest_Si_Å": [1.633, 1.635, 1.637]}, "(+1/-1)_between_different_centres_above_the_valence_band_eV": [1.917, 1.904, 1.891]}, "biaxial_strain_on_(0 0 1)": {"strain_%": [-2.0, -1.0, 0.0, 1.0, 2.0], "stress_GPa": [-13.7, -6.58, 0.0, 6.06, 11.62], "volume_change_per_unit_strain": 1.8, "band_gap_eV": [2.986, 3.073, 3.146, 3.145, 3.042], "rise_of_the_valence_top_beyond_its_mean_slope_meV": [13, 3, 0, 64, 161], "charge_+1": {"change_in_formation_energy_meV": [494, 256, 0, -211, -407], "the_same_at_the_conduction_band_meV": [334, 183, 0, -212, -511], "mean_distance_from_F_to_its_1_nearest_Si_Å": [1.929, 1.883, 1.859, 1.852, 1.856], "mean_distance_from_Mg_to_its_3_nearest_C_Å": [2.024, 2.038, 2.053, 2.066, 2.08]}, "charge_-1": {"change_in_formation_energy_meV": [33, 41, 0, -147, -365], "mean_distance_from_Mg_to_its_1_nearest_F_Å": [1.931, 1.923, 1.917, 1.913, 1.911], "mean_distance_from_F_to_its_1_nearest_Si_Å": [1.625, 1.63, 1.635, 1.64, 1.646]}, "(+1/-1)_between_different_centres_above_the_valence_band_eV": [1.674, 1.797, 1.904, 1.936, 1.925]}, "uniaxial_stress_along_[1 0 0]_unless_another_is_named": {"strain_%": [-1.0, 0.0, 1.0], "stress_GPa": [-5.12, 0.0, 4.87], "volume_change_per_unit_strain": 0.71, "band_gap_eV": [3.04, 3.146, 3.069], "rise_of_the_valence_top_beyond_its_mean_slope_meV": [55, 0, 50], "charge_+1": {"direction": ["[1 1 0]", null, "[1 0 0]"], "change_in_formation_energy_meV": [136, 0, -96], "the_same_at_the_conduction_band_meV": [30, 0, -173], "mean_distance_from_F_to_its_1_nearest_Si_Å": [1.855, 1.859, 1.85], "mean_distance_from_Mg_to_its_3_nearest_C_Å": [2.048, 2.053, 2.06]}, "charge_-1": {"direction": ["[1 1 0]", null, "[1 0 0]"], "change_in_formation_energy_meV": [-116, 0, -122], "mean_distance_from_Mg_to_its_1_nearest_F_Å": [1.917, 1.917, 1.916], "mean_distance_from_F_to_its_1_nearest_Si_Å": [1.635, 1.635, 1.639]}, "(+1/-1)_between_different_centres_above_the_valence_band_eV": [1.778, 1.904, 1.891]}}, "run_times": ["HSE06 relaxation and search for lower states of the perfect supercell, in the DFT code (160 atoms): 21 s on one H100.", "HSE06 relaxation and search for lower states, in the DFT code, 3 runs (160 atoms): 23 to 33 s each on one H100.", "HSE06 relaxations and searches for lower states under strain of the perfect supercell, in the DFT code, 4 runs (160 atoms): 33 to 60 s each on one H200.", "HSE06 relaxations and searches for lower states under strain, in the DFT code, 3 runs (160 atoms): 130 to 132 s each on one H100.", "DD-r²SCAN relaxation and search for lower states of the perfect supercell, in the DFT code (160 atoms): 26 s on one H100.", "DD-r²SCAN relaxation and search for lower states, in the DFT code, 2 runs (160 atoms): 29 to 30 s each on one H100.", "r²SCAN relaxation and search for lower states of the perfect supercell, in the DFT code (160 atoms): 89 s on 8 vCPUs (AMD EPYC).", "r²SCAN relaxation and search for lower states, in the DFT code, 2 runs (160 atoms): 93 to 175 s each on 8 vCPUs (AMD EPYC 9755)."]}